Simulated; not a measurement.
{"formula": "BaNpS3", "space_group": "Pnma", "property": "orbital make-up of the electronic states", "method": {"name": "r²SCAN+rVV10, with Löwdin's projections of the states", "program": "our DFT code", "known_error": "In our tests on 61 crystals, our DFT code and VASP agreed within 0.05 eV on a centre and 1 point on a share nine times in ten, but another choice of orbitals often changes a share by 10 to 60% of itself, and typically moves a centre by 0.1 eV, or by 0.3 for an early metal's d and 0.7 for a metal's p."}, "notes": ["Our DFT code projects the states on free atoms' orbitals, made orthogonal by Löwdin's method, and our own script averages over energy, so counts and shares are approximate.", "A shell's centre is the mean energy of the middle 80% of its filled states, over all its element's atoms, and its marks are the means around their 10% and 90% points. Its count includes its share of the bonds, so a formally empty shell has one too.", "Energies are from the valence-band top, and states are counted down to −12 eV, or −17 for Ba 5p, Np 6d and S 3p. A shell may have gaps between its marks, so its centre is a mean and needn't be a level. Weight in a distant band can pull a mark far out, and the centre too.", "In reality the 5f states of Np are much changed by spin–orbit coupling and by correlation, which are left out, so their figures are only a rough guide.", "The shares of the highest filled and the lowest empty state are means over any states that are degenerate with them. Those within 0.3 eV can differ, since a flatter band nearby can outweigh that state.", "The rest of the states lies in shells that aren't named, such as most elements' outer s, or in no orbital, as between the atoms. Most metals' empty p shells aren't projected on, so their neighbours' counts and shares take in part of that weight.", "The empty d shell of Ba is projected on for the shares, and not for the counts.", "The d shells of Ba and Np are wide enough to take in part of the neighbours' states, so their weight in the filled states can be too high.", "These states are calculated without spin–orbit coupling, which would split Ba 5p.", "The remaining notes are on the crystal's structure and ground state.", "A partly filled 5f shell has several states in r²SCAN, and a calculation can end in one that is up to 0.1 eV per atom above the lowest, with another gap and another ranking of the magnetic orders.", "The ground state's moments on neptunium are the spins alone, without the orbital moments that spin–orbit coupling brings. The real moments on neptunium, and their order, may be quite different, or they may vanish.", "r²SCAN puts the filled 5f levels of neptunium too high and the empty ones too low, so the real gap may be much wider than r²SCAN's.", "With spin–orbit coupling a gap in r²SCAN+rVV10 is usually too narrow, so it needn't be nearer the real one than the gap without.", "r²SCAN+rVV10 can choose the wrong magnetic order, or give one to a crystal that really has none."], "structure": {"cell": {"a": 7.437, "b": 10.329, "c": 7.206}, "sites": [["Ba", "4c", 0.0591, 0.25, 0.4841], ["Np", "4a", 0, 0, 0], ["S", "4c", 0.48, 0.25, 0.5869], ["S", "8d", 0.2038, 0.5458, 0.7024]], "relaxed_in": "r²SCAN+rVV10", "starting_structure": "a guess, made by putting other elements into another crystal's structure, and relaxing or resizing it with learned potentials"}, "values": {"filled_shells": {"Ba 5p": {"electrons_per_atom": 6.0, "centre_eV": -12.48, "lower_mark_eV": -13.0, "upper_mark_eV": -11.4}, "Np 6d": {"electrons_per_atom": 2.4, "centre_eV": null, "lower_mark_eV": null, "upper_mark_eV": -1.9}, "Np 5f": {"electrons_per_atom": 3.9, "centre_eV": -0.93, "lower_mark_eV": -2.2, "upper_mark_eV": -0.3}, "S 3p": {"electrons_per_atom": 4.7, "centre_eV": -2.17, "lower_mark_eV": -3.4, "upper_mark_eV": -1.1}}, "shares_within_0.3_eV_of_the_valence_band_top_percent": {"Np 5f": 67, "S 3p": 28, "Ba 5d": 3, "Np 6d": 1, "the rest": 1}, "shares_within_0.3_eV_of_the_conduction_band_bottom_percent": {"Np 5f": 86, "S 3p": 5, "Ba 5d": 3, "Np 6d": 3, "the rest": 3}, "shares_of_the_highest_filled_state_percent": {"Np 5f": 63, "S 3p": 33, "Ba 5d": 3, "the rest": 1}, "shares_of_the_lowest_empty_state_percent": {"Np 5f": 92, "Ba 5d": 6, "S 3p": 1, "the rest": 1}, "other_spins_edge_below_the_valence_band_top_eV": 0.83, "other_spins_edge_above_the_conduction_band_bottom_eV": 0.96, "top_and_bottom_have_opposite_spins": false}, "ground_state": {"method": "r²SCAN+rVV10", "program": "our DFT code", "energy_above_hull_meV_per_atom": 0, "magnetic_order": "ferromagnetic"}, "notes_on_the_results": {"notes": ["Part of Np 6d lies far down, among the s bands, which pull its lower mark down to −12.1 eV, and can pull its centre too, which comes out at −4.44 eV, so neither is given as a value.", "The highest energy at which Ba 5p holds most of the states is −12.28 eV, with no empty range between that and the next filled states."]}, "run_times": {"this_property": ["Our DFT code, r²SCAN+rVV10 single point with density of states, 2 runs (20 atoms, 48 k-points, 384-point k-mesh for the density of states, spin-polarised): 6.8 to 7.4 min each on 16 vCPUs (Intel Xeon).", "Of these, the runs added for the analysis of the shells (methods run: r²SCAN+rVV10) used 1.8 vCPU-hours.", "Of these, the runs added for the analysis of the band edges (methods run: r²SCAN+rVV10) used 2.0 vCPU-hours.", "A calculation may also rest on runs that weren't added for it."]}}